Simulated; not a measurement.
{"formula": "Be4B6O12S", "space_group": "I-43m", "property": "orbital make-up of the electronic states", "method": {"name": "r²SCAN, with Löwdin's projections of the states", "program": "our DFT code", "known_error": "In our tests on 61 crystals, our DFT code and VASP agreed within 0.05 eV on a centre and 1 point on a share nine times in ten, but another choice of orbitals often changes a share by 10 to 60% of itself, and typically moves a centre by 0.1 eV, or by 0.3 for an early metal's d and 0.7 for a metal's p."}, "notes": ["Our DFT code projects the states on free atoms' orbitals, made orthogonal by Löwdin's method, and our own script averages over energy, so counts and shares are approximate.", "A shell's centre is the mean energy of the middle 80% of its filled states, over all its element's atoms, and its marks are the means around their 10% and 90% points. Its count includes its share of the bonds, so a formally empty shell has one too.", "What a shell has below the lowest energy that is counted, as in the 2s bands of N, O and F, is left out, so its count can be short.", "Energies are from the valence-band top, and states are counted down to −12 eV. A shell may have gaps between its marks, so its centre is a mean and needn't be a level. Weight in a distant band can pull a mark far out, and the centre too.", "The shares of the highest filled and the lowest empty state are means over any states that are degenerate with them. Those within 0.3 eV can differ, since a flatter band nearby can outweigh that state.", "The remaining notes are on the crystal's structure and ground state.", "The gap in r²SCAN is typically 20 to 30% too narrow, by our tests."], "caution": "Some of these results are doubtful; see the notes after them.", "values": {"filled_shells": {"B 2p": {"electrons_per_atom": 1.1, "centre_eV": -6.18, "lower_mark_eV": -8.4, "upper_mark_eV": -3.3}, "O 2p": {"electrons_per_atom": 4.9, "centre_eV": -4.14, "lower_mark_eV": -8.2, "upper_mark_eV": -1.1}, "S 3p": {"electrons_per_atom": 4.6, "centre_eV": -0.48, "lower_mark_eV": -2.9, "upper_mark_eV": -0.1}}, "shares_within_0.3_eV_of_the_valence_band_top_percent": {"S 3p": 60, "O 2p": 28, "B 2p": 1, "the rest": 11}, "shares_within_0.3_eV_of_the_conduction_band_bottom_percent": {"B 2p": 9, "O 2p": 4, "S 3p": 1, "the rest": 86}, "shares_of_the_highest_filled_state_percent": {"S 3p": 55, "O 2p": 35, "B 2p": 1, "the rest": 9}, "shares_of_the_lowest_empty_state_percent": {"the rest": 100}}, "structure": {"cell": {"a": 7.159}, "sites": [["Be", "8c", 0.1755, 0.1755, 0.1755], ["B", "12d", 0.25, 0.5, 0], ["O", "24g", 0.1367, 0.1367, 0.3973], ["S", "2a", 0, 0, 0]], "relaxed_in": "r²SCAN", "starting_structure": "a guess, made by putting other elements into another crystal's structure, and relaxing or resizing it with learned potentials"}, "ground_state": {"method": "r²SCAN", "program": "our DFT code", "energy_above_hull_meV_per_atom": 0, "magnetic_order": "none"}, "notes_on_the_results": {"notes": ["The rest of the states lies in shells that aren't named, such as most elements' outer s, or in no orbital, as between the atoms. At the conduction-band bottom it is so large that the named shells are a poor description."]}, "run_times": {"this_property": ["Our DFT code, r²SCAN single point with density of states (23 atoms, 5×5×5 k-mesh, 11×11×11 k-mesh for the density of states): 9 s on 16 vCPUs (AMD EPYC)."]}}